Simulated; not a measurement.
{"property": "segregation of a dopant, solute or vacancy to a planar fault", "host": "MoSi2", "host_structure": "C11b", "fault": "stacking fault on (1 1 0), with a shift of 1/4[1 -1 1]", "guest": "Ru on a site of Mo", "series": ["Guests on sites of Mo at the stacking fault on (1 1 0), with a shift of 1/4[1 -1 1] in C11b MoSi2"], "definition": "A segregation energy is that of the cell with the guest at a site, less that with it at the reference, 12.4 Å from the fault's middle. A negative one means that the fault binds the guest.", "method": "r²SCAN, with plane waves and PAW, in a fixed periodic cell of 132 sites, in which the faults lie 25 Å apart and the guest 9.0 Å from its images. The learned potential PET-MAD, which knows no charge, relaxed 15 starts, with the guest or its neighbours pushed off each site. r²SCAN relaxed every atom, from each ideal site, keeping each start's symmetry. The plane waves faded out smoothly about a cutoff of 450 eV, with Gaussian smearing of 0.2 eV, and energies are taken to zero width. It was relaxed on 3×3×1 k-points, and its energy is on 8×8×2. The DFT code's search for lower electronic states ran on each final structure, on the coarser mesh, and included magnetic ones. PBEsol and RPBE repeated the main sites as single points on r²SCAN's structures, at 360 and 360 eV. The structures were scaled by 0.998 for PBEsol and 1.010 for RPBE, which brings the pure host to that functional's own volume. There is no spin–orbit coupling, and no vibration or temperature. Neighbours are listed out to 3.14 Å, or to 1.22 times the nearest one's distance if that is more.", "known_errors": "These segregation energies haven't been checked against measurements. Wider or longer cells, or denser k-meshes, moved the energies of ten substitutional solutes in nonmagnetic elemental metals by 0.005 eV (5%) on average, and at most by 0.02. Larger cells weren't tried in compounds. A search with three times the starts and no symmetry changed one of 13 cases drawn at random, none of them an interstitial, by over 0.01 eV. That was Ni in TiN, by 0.06, which can leave its site in several directions. A metal's expansion is an estimate, corrected by the finer mesh's stress and a guessed stiffness, and can differ by 0.05 Å from its relaxed structure's.", "segregation_energy_on_the_site_nearest_the_fault's_middle_eV": {"r2SCAN": -0.108, "PBEsol": -0.071, "RPBE": -0.088}, "agreement": "The methods agree on the sign. They span 0.037, or 42% of their mean size.", "sites": [{"height_ang": -1.1, "segregation_energy_eV": {"r2SCAN": -0.108, "PBEsol": -0.071, "RPBE": -0.088}, "r2SCAN": {"without_the_guest": {"neighbours_ang": "2 Si at 2.573, 4 Si at 2.595, 2 Si at 2.606, 2 Si at 2.630", "bader_charge_e": 0.14}, "neighbours_ang": "2 Si at 2.585, 2 Si at 2.595, 2 Si at 2.609, 2 Si at 2.620, 2 Si at 2.657, 2 Mo at 3.135, 2 Mo at 3.146", "move_off_the_site_ang": 0.02, "bader_charge_e": -0.72, "segregation_on_the_coarser_mesh_eV": -0.097}}, {"height_ang": -3.35, "segregation_energy_eV": {"r2SCAN": 0.172, "PBEsol": 0.158, "RPBE": 0.144}, "r2SCAN": {"without_the_guest": {"neighbours_ang": "2 Si at 2.596, 2 Si at 2.601, 2 Si at 2.607, 2 Si at 2.612, 2 Si at 2.623", "bader_charge_e": 0.16}, "neighbours_ang": "2 Si at 2.604, 2 Si at 2.611, 2 Si at 2.618, 2 Si at 2.630, 2 Si at 2.635, 2 Mo at 3.156", "move_off_the_site_ang": 0.04, "bader_charge_e": -0.66, "segregation_on_the_coarser_mesh_eV": 0.178}}, {"height_ang": -5.61, "segregation_energy_eV": {"r2SCAN": 0.071}, "r2SCAN": {"without_the_guest": {"neighbours_ang": "2 Si at 2.597, 4 Si at 2.603, 2 Si at 2.609, 2 Si at 2.624", "bader_charge_e": 0.16}, "neighbours_ang": "6 Si at 2.614, 2 Si at 2.623, 2 Si at 2.635, 2 Mo at 3.173, 2 Mo at 3.181", "move_off_the_site_ang": 0.0, "bader_charge_e": -0.69, "segregation_on_the_coarser_mesh_eV": 0.07}}, {"height_ang": -10.15, "segregation_energy_eV": {"r2SCAN": 0.014}, "r2SCAN": {"without_the_guest": {"neighbours_ang": "8 Si at 2.604, 2 Si at 2.622", "bader_charge_e": 0.16}, "neighbours_ang": "8 Si at 2.619, 2 Si at 2.633, 4 Mo at 3.174", "move_off_the_site_ang": 0.0, "bader_charge_e": -0.69, "segregation_on_the_coarser_mesh_eV": 0.014}}, {"height_ang": -12.41, "role": "the reference", "stands_at_eV": 0.0, "r2SCAN": {"without_the_guest": {"neighbours_ang": "8 Si at 2.604, 2 Si at 2.622", "bader_charge_e": 0.16}, "neighbours_ang": "8 Si at 2.619, 2 Si at 2.633, 4 Mo at 3.173", "move_off_the_site_ang": 0.0, "bader_charge_e": -0.69}}], "relaxation_volume_at_the_reference_from_the_cell's_pressure_r2SCAN_ang3": -2.0, "clean_fault_r2SCAN": {"energy_mJ_per_m2": 323, "expansion_along_the_normal_ang": -0.08, "volume_for_each_site_ang3": 13.32}, "perfect_crystal_r2SCAN": {"space_group": "I4/mmm (139)", "unstrained_cell_to_which_the_indices_refer": {"a_ang": 3.202, "b_ang": 3.202, "c_ang": 7.818, "alpha": 90.0, "beta": 90.0, "gamma": 90.0}, "bulk_modulus_at_fixed_shape_and_sites_GPa": 222}, "structures_r2SCAN": {"about": "The atoms are those nearest the guest, in Å from it, with z along the fault's normal.", "cell_ang": [[9.035, 0.0, 0.0], [4.496, 7.837, 0.0], [-2.259, 0.0, 24.824]], "at_a_height_of_-1.1_ang": ["Ru 0.000 0.000 0.000", "Si -1.112 -0.644 -2.243", "Si 1.112 0.643 -2.244", "Si -0.012 1.295 2.248", "Si 0.011 -1.296 2.248", "Si 2.249 1.322 0.024", "Si -2.249 -1.323 0.024", "Si 0.009 2.619 -0.001", "Si -0.009 -2.620 -0.001", "Si -2.301 1.328 0.013", "Si 2.301 -1.329 0.013", "Mo -2.234 -0.010 2.200", "Mo 2.233 0.009 2.200", "Mo -1.129 1.951 -2.193", "Mo 1.131 -1.952 -2.193", "Si -2.242 2.600 2.231", "Si 2.241 -2.601 2.231", "Si 2.261 2.609 2.237", "Si -2.262 -2.610 2.237", "Si -3.402 0.647 -2.233", "Si 3.402 -0.649 -2.232", "Si 1.135 3.272 -2.238", "Si -1.135 -3.273 -2.239", "Mo -3.369 -1.947 -2.200", "Mo 3.370 1.947 -2.200", "Mo 0.000 -0.001 -4.473", "Mo -0.010 3.897 2.214", "Mo 0.009 -3.898 2.214", "Mo 2.248 3.918 0.016", "Mo -4.517 0.000 0.034"], "at_the_reference": ["Ru 0.000 0.000 0.000", "Si -0.024 2.618 0.000", "Si -2.258 1.323 0.000", "Si 2.258 -1.323 0.000", "Si 0.024 -2.618 0.000", "Si -1.119 -0.648 -2.278", "Si 1.119 0.648 2.278", "Si -1.119 -0.648 2.278", "Si 1.119 0.648 -2.278", "Si -2.278 -1.319 0.000", "Si 2.278 1.319 0.000", "Mo -1.126 1.944 -2.241", "Mo 1.126 -1.944 2.241", "Mo -1.126 1.944 2.242", "Mo 1.126 -1.944 -2.242", "Si -3.399 0.645 2.264", "Si 1.132 3.269 2.264", "Si -3.399 0.645 -2.264", "Si 1.132 3.269 -2.264", "Si -1.132 -3.269 2.264", "Si 3.399 -0.645 2.264", "Si -1.132 -3.269 -2.264", "Si 3.399 -0.645 -2.264", "Mo -3.376 -1.955 2.252", "Mo -3.376 -1.955 -2.252", "Mo 3.376 1.955 2.252", "Mo 3.376 1.955 -2.252", "Mo 0.000 0.000 -4.516", "Mo 0.000 0.000 4.516", "Mo 2.248 3.918 0.000"]}, "run_times": ["r²SCAN relaxation of the perfect crystal, in the DFT code (3 atoms): 56 s on 8 vCPUs (AMD EPYC).", "a search of a boundary's structures on the learned potential PET-MAD (33 atoms): 34 s on 16 vCPUs (Intel Xeon).", "r²SCAN relaxation of a fault, with single points of it and of the perfect crystal, in the DFT code (33 atoms): 749 s on 16 vCPUs (AMD EPYC).", "a search of a guest's sites and forms on the learned potential PET-MAD (132 atoms): 43 s on 16 vCPUs (AMD EPYC).", "r²SCAN runs of the wide cell without a guest, in the DFT code, 2 runs (132 atoms): 149 to 306 s each on 16 vCPUs (AMD EPYC).", "r²SCAN relaxation and single point of a guest at one site, in the DFT code, 5 runs (132 atoms): 503 to 675 s each on 16 vCPUs (AMD EPYC).", "PBEsol search for the perfect crystal's volume, in the DFT code (3 atoms): 12 s on 8 vCPUs (AMD EPYC).", "PBEsol single points on r²SCAN's structures, in the DFT code, 3 runs (132 atoms): 233 to 1,615 s each on 16 vCPUs (AMD EPYC, Intel Xeon).", "RPBE search for the perfect crystal's volume, in the DFT code (3 atoms): 15 s on 8 vCPUs (AMD EPYC).", "RPBE single points on r²SCAN's structures, in the DFT code, 3 runs (132 atoms): 591 to 1,520 s each on 16 vCPUs (Intel Xeon)."]}